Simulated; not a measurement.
{"series": "Paramagnetic pairs with Mg on a site of In in bixbyite In₂O₃, at the charge -1", "what_changes": "its partner (a small v is a vacancy)", "about": "These values are gathered from the members' own records, and the series may have further members that aren't given here. A pair of members is compared in the methods that have both. The methods disagree on it if two put it in opposite orders, each by more than any stated margin, and it's otherwise too close to tell if one is within that margin. Signs are counted likewise. A percentage is null where the mean size is within the margin. Agreement between methods doesn't show that they're right.", "quantities": [{"quantity": "the principal hyperfine coupling of ¹¹⁵In, for the shell and along the axis where it's largest in HSE06, in MHz", "methods_and_checks": ["These are calculated by DFT in VASP, in HSE06, a dielectric-dependent PBE0, r²SCAN and PBEsol, all at HSE06's static structure, with no spin–orbit coupling. Even in the hybrids, a small isotropic part can be off by tens of per cent or more for that reason, as each record's tests on radicals show. Each cell has one k-point. For the same spin density a coupling goes as 1/S. Against measured couplings, HSE06's median error in size was 7% for nuclei other than transition-metal guests' own, which passed our check, and 39% for those, which missed it: d³ and d⁵ ions were too small, and the d⁷ and d⁸ ions of Co, Ni and Cu too large."], "members": [{"member": "F_i, S = 1/2", "note": "on site 1 of In's 2 kinds (6 O at a mean 2.18 Å in the crystal); perhaps not the lowest state", "HSE06": -83.8, "DD-PBE0": -82.5, "r²SCAN": -87.3, "PBEsol": -95.5}, {"member": "Mg_In, S = 1/2", "note": "on site 1 of In's 2 kinds (6 O at a mean 2.18 Å in the crystal) and site 2 of In's 2 kinds (6 O at a mean 2.19 Å in the crystal); never the lowest charge", "HSE06": -225.0, "DD-PBE0": -221.0, "r²SCAN": -223.0, "PBEsol": -144.0}, {"member": "Zn_In, S = 1/2", "note": "on site 1 of In's 2 kinds (6 O at a mean 2.18 Å in the crystal) and site 2 of In's 2 kinds (6 O at a mean 2.19 Å in the crystal); never the lowest charge", "HSE06": -119.0, "DD-PBE0": -117.0, "r²SCAN": -123.0, "PBEsol": -123.0}, {"member": "v_In, S = 1/2", "note": "on site 1 of In's 2 kinds (6 O at a mean 2.18 Å in the crystal) and site 2 of In's 2 kinds (6 O at a mean 2.19 Å in the crystal)", "HSE06": -37.7, "DD-PBE0": -37.1, "r²SCAN": -44.2, "PBEsol": -43.2}], "agreement": {"margin": 1.0, "all methods": {"on_each_member's_sign": {"agree": 4, "disagree": 0}, "on_each_pair's_order": {"agree": 6, "disagree": 0}}, "DD-PBE0 against HSE06": {"on_each_member's_sign": {"agree": 4, "disagree": 0}, "on_each_pair's_order": {"agree": 6, "disagree": 0}, "mean_difference": 1.97, "mean_absolute_difference_as_percent_of_the_mean_size": 1.7, "mean_absolute_difference_in_changes_between_members_as_percent_of_their_mean_size": 1.8}, "r²SCAN against HSE06": {"on_each_member's_sign": {"agree": 4, "disagree": 0}, "on_each_pair's_order": {"agree": 6, "disagree": 0}, "mean_difference": -3.0, "mean_absolute_difference_as_percent_of_the_mean_size": 3.4, "mean_absolute_difference_in_changes_between_members_as_percent_of_their_mean_size": 4.4}, "PBEsol against HSE06": {"on_each_member's_sign": {"agree": 4, "disagree": 0}, "on_each_pair's_order": {"agree": 6, "disagree": 0}, "mean_difference": 14.9, "mean_absolute_difference_as_percent_of_the_mean_size": 22.0, "mean_absolute_difference_in_changes_between_members_as_percent_of_their_mean_size": 46.8}}}, {"quantity": "the principal hyperfine coupling of ¹⁷O, for the shell and along the axis where it's largest in HSE06, in MHz", "methods_and_checks": ["These are calculated by DFT in VASP, in HSE06, a dielectric-dependent PBE0, r²SCAN and PBEsol, all at HSE06's static structure, with no spin–orbit coupling. Even in the hybrids, a small isotropic part can be off by tens of per cent or more for that reason, as each record's tests on radicals show. Each cell has one k-point. For the same spin density a coupling goes as 1/S. Against measured couplings, HSE06's median error in size was 7% for nuclei other than transition-metal guests' own, which passed our check, and 39% for those, which missed it: d³ and d⁵ ions were too small, and the d⁷ and d⁸ ions of Co, Ni and Cu too large."], "members": [{"member": "F_i, S = 1/2", "note": "on site 1 of In's 2 kinds (6 O at a mean 2.18 Å in the crystal); perhaps not the lowest state", "HSE06": -311.0, "DD-PBE0": -308.0, "r²SCAN": -349.0, "PBEsol": -240.0}, {"member": "Mg_In, S = 1/2", "note": "on site 1 of In's 2 kinds (6 O at a mean 2.18 Å in the crystal) and site 2 of In's 2 kinds (6 O at a mean 2.19 Å in the crystal); never the lowest charge", "HSE06": -286.0, "DD-PBE0": -283.0, "r²SCAN": -309.0, "PBEsol": -202.0}, {"member": "Zn_In, S = 1/2", "note": "on site 1 of In's 2 kinds (6 O at a mean 2.18 Å in the crystal) and site 2 of In's 2 kinds (6 O at a mean 2.19 Å in the crystal); never the lowest charge", "HSE06": -300.0, "DD-PBE0": -298.0, "r²SCAN": -323.0, "PBEsol": -208.0}, {"member": "v_In, S = 1/2", "note": "on site 1 of In's 2 kinds (6 O at a mean 2.18 Å in the crystal) and site 2 of In's 2 kinds (6 O at a mean 2.19 Å in the crystal)", "HSE06": -230.0, "DD-PBE0": -227.0, "r²SCAN": -249.0, "PBEsol": -185.0}], "agreement": {"margin": 1.0, "all methods": {"on_each_member's_sign": {"agree": 4, "disagree": 0}, "on_each_pair's_order": {"agree": 6, "disagree": 0}}, "DD-PBE0 against HSE06": {"on_each_member's_sign": {"agree": 4, "disagree": 0}, "on_each_pair's_order": {"agree": 6, "disagree": 0}, "mean_difference": 2.75, "mean_absolute_difference_as_percent_of_the_mean_size": 1.0, "mean_absolute_difference_in_changes_between_members_as_percent_of_their_mean_size": 1.2}, "r²SCAN against HSE06": {"on_each_member's_sign": {"agree": 4, "disagree": 0}, "on_each_pair's_order": {"agree": 6, "disagree": 0}, "mean_difference": -25.8, "mean_absolute_difference_as_percent_of_the_mean_size": 9.1, "mean_absolute_difference_in_changes_between_members_as_percent_of_their_mean_size": 22.2}, "PBEsol against HSE06": {"on_each_member's_sign": {"agree": 4, "disagree": 0}, "on_each_pair's_order": {"agree": 6, "disagree": 0}, "mean_difference": 73.0, "mean_absolute_difference_as_percent_of_the_mean_size": 25.9, "mean_absolute_difference_in_changes_between_members_as_percent_of_their_mean_size": 59.9}}}]}